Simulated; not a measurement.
{"formula": "Rb2SiTe3O12", "space_group": "R-3m", "property": "effective masses", "method": {"name": "r²SCAN without spin–orbit coupling or phonons, as the bare bands' conductivity masses, averaged over each edge's carriers at 300 K", "program": "The DFT code and BoltzTraP2 26.3.1", "known_error": "We have no test on bands as narrow as its holes', whose masses depend strongly on the functional, and whose real carriers often hop as small polarons, while in our tests the electrons' masses of 12 semiconductors were 8% off HSE06's."}, "notes": ["A carrier's mass is the harmonic mean over directions.", "The distance to the next band is the least at one k-point, among the states within 0.1 eV of the edge.", "Coordinates of k are in the reciprocal axes of the conventional cell.", "The remaining notes are on the crystal's structure and ground state.", "The gap in r²SCAN is typically 20 to 30% too narrow, by our tests."], "values": {"electron_mass_mₑ": 0.34, "electron_masses_by_direction_mₑ": {"in the ab plane": 0.35, "along c": 0.31}, "electron_density_of_states_mass_mₑ": 0.33, "effective_density_of_conduction_states_at_300_K_per_cm3": 4.8e+18, "conduction_bottom_at": "Γ", "distance_to_the_next_conduction_band_eV": 3.74, "hole_mass_mₑ": 4.6, "hole_masses_by_direction_mₑ": {"in the ab plane": 6.8, "along c": 2.8}, "hole_density_of_states_mass_mₑ": 9.0, "effective_density_of_valence_states_at_300_K_per_cm3": 6.8e+20, "valence_top_at": "near k = (0.14, 0.14, 1.5)", "distance_to_the_next_valence_band_eV": 0.22}, "structure": {"cell": {"a": 7.108, "c": 16.503}, "sites": [["Rb", "6c", 0, 0, 0.3676], ["Si", "3a", 0, 0, 0], ["Te", "9d", 0.5, 0, 0.5], ["O", "18h", 0.1218, 0.8782, 0.9415], ["O", "18h", 0.1315, 0.8685, 0.1986]], "relaxed_in": "r²SCAN", "starting_structure": "a guess, made by putting other elements into another crystal's structure, and relaxing or resizing it with learned potentials"}, "ground_state": {"method": "r²SCAN", "program": "dft", "energy_above_hull_meV_per_atom": 0, "magnetic_order": "none"}, "run_times": {"this_property": ["r²SCAN single point with band energies, 3 runs (18 atoms, 50 k-points): from 7 s (bands at 1 k-point) to 26 s (bands at 41 k-points) on 4 vCPUs (Intel Xeon), summing to 48 s.", "r²SCAN single point with band energies, 4 runs (18 atoms, 50 k-points): from 16 s to 42 s (both of those: bands at 320 k-points) on 16 vCPUs (Intel Xeon), summing to 96 s.", "BoltzTraP2, band interpolation and Boltzmann transport (18 atoms, 4 bands, 291 irreducible k-points): 8 s on 4 vCPUs (AMD EPYC).", "Together these used 29 vCPU-minutes."]}}